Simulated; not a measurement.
{"formula": "MgNi6In8", "space_group": "R-3", "property": "orbital make-up of the electronic states", "method": {"name": "r²SCAN, with Löwdin's projections of the states", "program": "our DFT code", "known_error": "In our tests on 61 crystals, our DFT code and VASP agreed within 0.05 eV on a centre and 1 point on a share nine times in ten, but another choice of orbitals often changes a share by 10 to 60% of itself, and typically moves a centre by 0.1 eV, or by 0.3 for an early metal's d and 0.7 for a metal's p."}, "notes": ["Our DFT code projects the states on free atoms' orbitals, made orthogonal by Löwdin's method, and our own script averages over energy, so counts and shares are approximate.", "A shell's centre is the mean energy of the middle 80% of its filled states, over all its element's atoms, and its marks are the means around their 10% and 90% points. Its count includes its share of the bonds, so a formally empty shell has one too.", "Energies are from the Fermi level, and states are counted down to −12 eV, or −17 for In 5s and In 5p. A shell may have gaps between its marks, so its centre is a mean and needn't be a level. Weight in a distant band can pull a mark far out, and the centre too.", "Densities of states are of both spins, and are converged to about 5%, except beside narrow peaks and in dips. Those at the Fermi level are averaged over about 0.1 eV, so beside a steep edge they take in its tail.", "The rest of the states lies in shells that aren't named, such as most elements' outer s, or in no orbital, as between the atoms. Most metals' empty p shells aren't projected on, so their neighbours' counts and shares take in part of that weight.", "These states are calculated without spin–orbit coupling, which would split In 5p."], "values": {"filled_shells": {"Ni 3d": {"electrons_per_atom": 9.0, "centre_eV": -1.71, "lower_mark_eV": -2.9, "upper_mark_eV": -0.9}, "In 5s": {"electrons_per_atom": 1.1, "centre_eV": -6.08, "lower_mark_eV": -9.1, "upper_mark_eV": -2.7}, "In 5p": {"electrons_per_atom": 2.3, "centre_eV": -3.49, "lower_mark_eV": -7.6, "upper_mark_eV": -0.8}}, "states_at_the_fermi_level_per_eV_per_atom": 0.33, "mean_states_per_eV_per_atom_in_ranges_from_the_fermi_level": {"−1.5 to 0 eV": 1.25, "−0.3 to 0 eV": 0.36, "0 to 0.3 eV": 0.31, "0 to 1.5 eV": 0.26}, "shares_at_the_fermi_level_percent": {"Ni 3d": 46, "In 5p": 38, "In 5s": 6, "the rest": 9}, "states_at_the_fermi_level_per_eV_per_atom_of_its_element": {"Ni 3d": 0.38, "In 5s": 0.04, "In 5p": 0.24}}, "structure": {"cell": {"a": 7.575, "c": 15.787}, "sites": [["Mg", "3a", 0, 0, 0], ["Ni", "18f", -0.0028, 0.3307, 0.6195], ["In", "6c", 0, 0, 0.3319], ["In", "18f", 0.0045, 0.3247, 0.1171]], "relaxed_in": "r²SCAN", "starting_structure": "a guess, made by putting other elements into a known structure and scaling its cell"}, "ground_state": {"method": "r²SCAN", "program": "our DFT code", "energy_above_hull_meV_per_atom": 0, "magnetic_order": "none"}, "notes_on_the_results": {"notes": ["Within 1.5 eV of the Fermi level the density of states, per eV and atom and averaged over about 0.1 eV, is highest (3.78) at −1.35 eV. It stays above half of that from −1.68 to −1.18 eV, which reaches beyond those 1.5 eV. Within 1.5 eV of the Fermi level it is lowest (0.19) at +1.05 eV."]}, "run_times": {"this_property": ["Our DFT code, r²SCAN single point with density of states (15 atoms, 6×6×6 k-mesh, 11×11×11 k-mesh for the density of states): 84 s on 16 vCPUs (Intel Xeon)."]}}